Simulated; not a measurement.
{"formula": "Sc2RuZn4", "space_group": "P4/nmm", "property": "plasma frequency and Fermi velocity", "method": {"name": "r²SCAN", "program": "The DFT code and BoltzTraP2 26.3.1", "known_error": "In our tests on 28 metals, its plasma frequencies missed the measured ones by 13% in the median and were mostly too high, most of all in the magnets Fe and FeSn, at 1.7 and 2.6 times the measured."}, "notes": ["BoltzTraP2 interpolated the bands from 612 irreducible k-points. The sums over the Fermi surface are at 300 K, without spin–orbit coupling. The plasma frequency is Drude's, unscreened. All electrons are taken to have one mean free path λ, which isn't calculated. Correlations that make electrons heavier are left out."], "values": {"plasma_frequency_eV": 1.81, "rms_fermi_velocity_1e5_m_per_s": 4.09, "resistivity_times_mean_free_path_1e-16_ohm_m2": 64.3, "lowest_plasma_frequency_eV": 1.68, "highest_plasma_frequency_eV": 1.87, "resistivity_times_mean_free_path_along_best_axis_1e-16_ohm_m2": 63.2, "resistivity_times_mean_free_path_along_worst_axis_1e-16_ohm_m2": 66.6}, "structure": {"origin_choice": 2, "cell": {"a": 6.744, "c": 4.92}, "sites": [["Sc", "2a", 0.75, 0.25, 0], ["Sc", "2c", 0.25, 0.25, 0.2465], ["Ru", "2b", 0.75, 0.25, 0.5], ["Zn", "8j", 0.0592, 0.0592, 0.7291]], "relaxed_in": "r²SCAN", "starting_structure": "a guess, made by putting other elements into another crystal's structure, and relaxing or resizing it with learned potentials"}, "ground_state": {"method": "r²SCAN", "program": "dft", "energy_above_hull_meV_per_atom": 0, "magnetic_order": "none"}, "notes_on_the_results": {"notes": ["The plasma frequency is 1.87 eV in the ab plane and 1.68 along c, with a root mean square of 1.81. On their own k-mesh, these sums have 0.12 states per eV and atom at the Fermi level.", "The resistivity times λ is 63.2 × 10⁻¹⁶ Ω m² in the ab plane and 66.6 along c, with a harmonic mean of 64.3."]}, "run_times": {"this_property": ["r²SCAN single point with band energies (14 atoms, 200 k-points, bands at 45 k-points): 21 s on 4 vCPUs (AMD EPYC).", "r²SCAN single point with band energies, 6 runs (14 atoms, 200 k-points): from 13 s (bands at 100 k-points) to 37 s (bands at 612 k-points) on 16 vCPUs (AMD EPYC), summing to 2.1 min.", "BoltzTraP2, band interpolation and Boltzmann transport, 4 runs (14 atoms, 6 bands): from 2 s (45 irreducible k-points) to 6 s (612 irreducible k-points) on 4 vCPUs (AMD EPYC), summing to 13 s.", "Together these used 37 vCPU-minutes."]}}